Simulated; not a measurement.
{"formula": "PbIrCl6", "space_group": "P-1", "property": "magnetic ordering temperature, exchange couplings and magnons", "method": {"name": "r²SCAN+rVV10 fit to collinear orders' energies, with a classical Monte Carlo", "program": "The DFT code and UppASD 6.0.2", "known_error": "On insulators in our tests, it came within a quarter of the measured ordering temperature for 8 of 17, and was mostly too high."}, "notes": ["These values belong to the calculated collinear order, which may well not be the real one, and another order would have others.", "The couplings are from the energies of collinear orders, with the relaxed crystal held. 18 runs were made, in cells of up to 64 atoms. The k-meshes have 18 to 36 points.", "The model leaves out anisotropy, which can hold a collinear order against a small gain.", "The Curie–Weiss temperature is much rougher than an ordering temperature, and can have the wrong sign where couplings compete.", "A coupling's neighbours are the number of such pairs that an atom of its first site has, on average.", "With the same couplings, quantum spins S would have mean-field and Curie–Weiss temperatures (S + 1)/S times as large as these classical ones.", "An element's sites are numbered as they come in the structure.", "The values leave out spin–orbit coupling.", "The remaining notes are on the crystal's structure and ground state.", "The ground state's band edges weren't searched for again with spin–orbit coupling, so its gap with that may be too wide. The ground state's two gaps alone don't show whether spin–orbit coupling has inverted the bands.", "Without a U, the gap in r²SCAN+rVV10 of a compound with moments on an open d shell can be several times too narrow.", "The magnetic orders were compared without spin–orbit coupling, which is strong on Ir, and can change which is lowest.", "r²SCAN+rVV10 can choose the wrong magnetic order, or give one to a crystal that really has none."], "caution": "Some of these results are doubtful; see the notes after them.", "structure": {"cell": {"a": 6.235, "b": 6.3, "c": 10.225, "alpha": 88.15, "beta": 87.53, "gamma": 82.96}, "sites": [["Pb", "2i", 0.0687, 0.4821, 0.7585], ["Ir", "1a", 0, 0, 0], ["Ir", "1h", 0.5, 0.5, 0.5], ["Cl", "2i", 0.0991, 0.0516, 0.2115], ["Cl", "2i", 0.1641, 0.6991, 0.4885], ["Cl", "2i", 0.2059, 0.6625, 0.007], ["Cl", "2i", 0.3002, 0.1462, 0.9152], ["Cl", "2i", 0.3405, 0.2028, 0.5696], ["Cl", "2i", 0.4958, 0.402, 0.2802]], "relaxed_in": "r²SCAN+rVV10", "starting_structure": "a guess, made by putting other elements into another crystal's structure, and relaxing or resizing it with learned potentials"}, "values": {"neel_temperature_K": null, "mean_field_temperature_K": null, "curie_weiss_temperature_K": 28, "model_keeps_the_order": false, "magnon_bandwidth_meV": null, "mean_spins_with_what_they_induce_μB": {"Ir1": 1.0, "Ir2": 1.0}, "chief_couplings": [{"pair": "Ir1–Ir1", "distance_Å": 6.24, "neighbours": 2, "spins": "opposed", "J_meV": 1.88}, {"pair": "Ir1–Ir1", "distance_Å": 6.3, "neighbours": 2, "spins": "parallel", "J_meV": 0.34}, {"pair": "Ir2–Ir2", "distance_Å": 6.24, "neighbours": 2, "spins": "opposed", "J_meV": -4.22}, {"pair": "Ir2–Ir2", "distance_Å": 6.3, "neighbours": 2, "spins": "parallel", "J_meV": 2.04}, {"pair": "Ir1–Ir2", "distance_Å": 6.56, "neighbours": 2, "spins": "parallel", "J_meV": 0.64}, {"pair": "Ir1–Ir2", "distance_Å": 6.61, "neighbours": 2, "spins": "opposed", "J_meV": 0.46}, {"pair": "Ir1–Ir2", "distance_Å": 6.77, "neighbours": 2, "spins": "parallel", "J_meV": 2.13}, {"pair": "Ir1–Ir2", "distance_Å": 7.11, "neighbours": 2, "spins": "opposed", "J_meV": 0.4}]}, "ground_state": {"method": "r²SCAN+rVV10", "program": "dft", "energy_above_hull_meV_per_atom": 0, "magnetic_order": "antiferromagnetic", "kind_of_order_is_decided_in_this_method": false}, "notes_on_the_results": {"notes": ["They are fitted to E = −Σ J e·e over pairs of unit vectors, so a positive J favours parallel spins. There are 10 couplings, out to 8.3 Å, which take in those of longer bonds. Of the couplings, 2 are too small to tell from none, and taken as none. The fit misses the energies by 0.13 meV per spin, where those energies span 8.5 meV per spin. So large a misfit could hide weak couplings that matter, so the results are rough.", "All of one atom's couplings add up to: Ir1 +0.74, Ir2 +16.3 meV. In such a sum each counts as positive where it favours this order. In the model, parallel spins lie 0.62 meV per spin above this order, with the structure held.", "Cooled in UppASD, the model ends in a spiral or canted state, 1.0 meV per spin below this order. That gain is 19.6% of the cooled state's energy. In that state the Ir1–Ir1 pairs at 6.24 Å that are opposed in this order have a mean cosine of +0.77, and the Ir1–Ir2 pairs at 6.77 Å that are parallel in this order have a mean cosine of +0.67.", "In a classical Monte Carlo (UppASD) the cooled state orders at 28 K, against 52 K in mean field. Since that state isn't the collinear order that was calculated, neither of its temperatures is given as a value.", "The remaining notes are on the crystal's structure and ground state.", "The crystal's relaxation began in space group C2/c with 16 atoms in the primitive cell, and didn't keep that symmetry.", "The magnetic order is undecided, since the lowest states are too close to rank with confidence.", "Spin–orbit coupling takes the ground state's largest spin moment from 0.48 to 0.29 μB."]}, "run_times": {"this_property": ["r²SCAN+rVV10 single point, 18 runs (spin-polarised): from 19 s (32 atoms, 36 k-points) to 2.3 min (64 atoms, 18 k-points) on 16 vCPUs, summing to 22 min.", "UppASD, classical Heisenberg Monte Carlo temperature scan with the model's ground state (4 spins and 24 couplings per cell, supercells of some thousands of spins): 24 s on 16 vCPUs (AMD EPYC).", "Together these used 6.0 vCPU-hours."]}}